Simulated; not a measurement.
{"property": "how strain changes a point defect's energies", "host": "wurtzite ZnO", "formula": "ZnO", "defect": "Li on a site of Zn paired with Sn on a site of Zn", "symbol": "Li_Zn–Sn_Zn", "method": "Plane-wave PAW DFT, in a supercell of 140 sites with one k-point away from Γ, Gaussian smearing of 0.01 eV and no symmetry, at 0 K and without vibrations, dispersion or spin–orbit coupling. Each charge starts from its own lowest site, structure and spin, which a search of many sites, rebonded shapes and random moves had found in r²SCAN and HSE06, without strain and with an older build. HSE06 relaxed the atoms to 0.005 eV/Å without strain, and to 0.01 at each strain of the series. DD-r²SCAN and r²SCAN each moved the atoms again, without strain. Each method has its own lattice and elastic constants, and its cutoff's middle is 510 eV in HSE06, 570 eV in DD-r²SCAN and 570 eV in r²SCAN. DD-r²SCAN is a dielectric-dependent global hybrid on r²SCAN, whose 23.1% of exact exchange is the inverse of r²SCAN's optical permittivity. Each relaxed cell was searched for lower electronic states. A strained one starts from the unstrained structure and magnetic order, so another form may come lower under strain. Dipoles come from the stress less the perfect supercell's, averaged over the defect's own symmetry. Charged formation energies have Kumagai and Oba's correction, with r²SCAN's static permittivity and its slope in the strain. Their dipoles take the band edge's own slope, in place of the program's estimated offset.", "known_error": "Against measurements, and as a share of their mean size, HSE06 missed the volumes of 12 dopants in Si, Ge, GaAs and diamond by 20% on average, the pressure shifts of 16 levels in Si, Ge, GaAs and InP by 19%, and the traceless dipoles of 6 defects in Si and diamond by 26%, with every clear sign right. Most of those levels' shifts are largely the band's own. No other host was checked, and so no oxide or nitride.", "definitions": "Strain and stress are positive in tension. The conventional cell's a lies along x and its b in the plane of x and y, and tensors are listed as xx, yy, zz, yz, xz and xy. The elastic dipole is minus the formation energy's slope in the strain, with the atoms' chemical potentials fixed. The relaxation volume is that energy's slope in the pressure, where 1 Å³ is 6.24 meV/GPa. It's the crystal's change of volume at a fixed number of sites. An atom's listed neighbours are only its nearest, and may leave out bonds that are over about a tenth longer. A charged defect's values depend on where its electrons go, and have the Fermi level tied to the valence band's top unless they name the conduction band. Where a strain splits either edge, dipoles and slopes take its mean, while the series takes the highest valence state and the lowest conduction one. Under biaxial strain the crystal is a film on the named plane with a free face, and under uniaxial stress a bar along the named direction with free sides, both by linear elasticity. Slopes are for the printed orientation under each equivalent plane or direction. The series takes at each sign the one that lowers the energy most, as if the defect could turn. The values hold only for the printed form and its copies under the host's symmetry. Any form on an unlike site or along an unlike bond (basal instead of along c, or the reverse) wasn't strained, though it can lie close in energy and have slopes of the other sign.", "notes": [], "host_crystal": {"space_group": "P6_3mc", "a_b_c_Å": {"HSE06": [3.249, 3.249, 5.221], "DD-r²SCAN": [3.226, 3.226, 5.176], "r²SCAN": [3.236, 3.236, 5.211]}, "volume_per_atom_Å3": {"HSE06": 11.94, "DD-r²SCAN": 11.66, "r²SCAN": 11.81}, "bulk_modulus_GPa": {"HSE06": 145, "DD-r²SCAN": 158, "r²SCAN": 150}, "elastic_constants_in_HSE06_GPa": {"C11": 213, "C12": 121, "C13": 105, "C33": 219, "C44": 43, "C66": 46}, "band_gap_eV": {"HSE06": 2.52, "DD-r²SCAN": 3.41, "r²SCAN": 1.26}, "gap_under_pressure_meV_per_GPa": {"HSE06": 16.1, "DD-r²SCAN": 15.4, "r²SCAN": 10.3}, "dipole_to_add_per_unit_charge_for_the_conduction_band_in_HSE06_eV": [1.6, 1.6, 3.6, 0.0, 0.0, 0.0]}, "states": [{"charge": 1, "net_spin_μB": 0, "structure_in_HSE06": {"point_group_within_0.1_Å": "m", "in_words": "One Sn has 5 O at 1.96 to 2.12 Å, and lies 0.35 Å from a site of Zn, which in the perfect crystal has 4 neighbours at a mean 1.98 Å. One Li has 4 O at 1.92 to 2.10 Å, and lies on a site of Zn, which in the perfect crystal has 4 neighbours at a mean 1.98 Å. The host's other largest moves are O by 0.76 Å and Zn by 0.36 Å.", "nearest_atoms_Å": ["Sn 0.85 -0.49 1.13", "Li -0.85 0.49 -1.13", "O -0.75 2.31 -1.74", "O -2.38 -0.51 -1.74", "O -0.84 0.49 0.97", "O 2.58 0.49 0.94", "O 0.86 -2.48 0.94", "O 0.89 -0.52 -0.99", "O 0.88 -0.51 3.22", "Zn 0.86 -0.50 -4.10"]}, "Bader_charges_and_volumes_in_HSE06": "Sn +2.47 e and 11.5 Å³; Li +0.89 e and 3.1 Å³; the perfect host's O -1.31 e and 13.4 Å³; the perfect host's Zn +1.31 e and 10.4 Å³", "elastic_dipole_eV": {"HSE06": [9.1, 9.0, 2.7, 0.2, -0.4, -0.1], "DD-r²SCAN": [9.3, 9.3, 1.8, 0.3, -0.5, -0.1], "r²SCAN": [9.5, 9.4, 2.5, 0.3, -0.5, -0.1]}, "relaxation_volume_Å3": {"HSE06": 7.5, "DD-r²SCAN": 6.7, "r²SCAN": 7.5}, "relaxation_volume_with_the_Fermi_level_at_the_conduction_band_Å3": {"HSE06": 10.1, "DD-r²SCAN": 9.2, "r²SCAN": 9.2}, "slopes_of_the_formation_energy": {"meV_per_%_of_biaxial_strain": {"(0 0 1)": {"HSE06": -155, "DD-r²SCAN": -167, "r²SCAN": -163}}, "meV_per_%_of_strain_under_uniaxial_stress": {"[1 0 0], [0 1 0]": {"HSE06": -44, "DD-r²SCAN": -46, "r²SCAN": -43}, "[1 1 0]": {"HSE06": -43, "DD-r²SCAN": -45, "r²SCAN": -42}}}}], "agreement_of_the_methods": "Each of the defect's volumes and slopes has 3 methods. Of the 5 that aren't close to zero, they agree on every sign, and their range is a median 7% of the largest size.", "series_in_HSE06": {"hydrostatic_pressure": {"volume_change_%": [-1.5, 0.0, 1.5], "pressure_GPa": [2.25, 0.0, -2.1], "band_gap_eV": [2.559, 2.524, 2.489], "charge_+1": {"change_in_formation_energy_meV": [97, 0, -106], "the_same_at_the_conduction_band_meV": [132, 0, -141], "mean_distance_from_Sn_to_its_5_nearest_O_Å": [2.029, 2.033, 2.037], "mean_distance_from_Li_to_its_4_nearest_O_Å": [1.968, 1.99, 2.012]}}, "biaxial_strain_on_(0 0 1)": {"strain_%": [-2.0, -1.0, 0.0, 1.0, 2.0], "stress_GPa": [-4.88, -2.39, 0.0, 2.27, 4.43], "volume_change_per_unit_strain": 1.04, "band_gap_eV": [2.508, 2.519, 2.524, 2.523, 2.516], "rise_of_the_valence_top_beyond_its_mean_slope_meV": [2, 1, 0, 1, 3], "charge_+1": {"change_in_formation_energy_meV": [297, 151, 0, -156, -318], "the_same_at_the_conduction_band_meV": [281, 146, 0, -158, -326], "mean_distance_from_Sn_to_its_5_nearest_O_Å": [2.026, 2.03, 2.033, 2.036, 2.039], "mean_distance_from_Li_to_its_4_nearest_O_Å": [1.958, 1.974, 1.99, 2.008, 2.026]}}, "uniaxial_stress_along_[1 0 0]_unless_another_is_named": {"strain_%": [-1.0, 0.0, 1.0], "stress_GPa": [-1.33, 0.0, 1.3], "volume_change_per_unit_strain": 0.29, "band_gap_eV": [2.506, 2.524, 2.507], "rise_of_the_valence_top_beyond_its_mean_slope_meV": [17, 0, 16], "charge_+1": {"direction": ["[1 1 0]", null, "[1 0 0]"], "change_in_formation_energy_meV": [58, 0, -29], "the_same_at_the_conduction_band_meV": [40, 0, -46], "mean_distance_from_Sn_to_its_5_nearest_O_Å": [2.032, 2.033, 2.034], "mean_distance_from_Li_to_its_4_nearest_O_Å": [1.984, 1.99, 1.995]}}}, "run_times": ["HSE06 relaxation and search for lower states of the perfect supercell, in the DFT code (140 atoms): 24 s on one H200.", "HSE06 relaxation and search for lower states, in the DFT code (140 atoms): 36 s on one H100.", "HSE06 relaxations and searches for lower states under strain of the perfect supercell, in the DFT code (140 atoms): 40 s on one H100.", "HSE06 relaxations and searches for lower states under strain of the perfect supercell, in the DFT code, 3 runs (140 atoms): 40 to 72 s each on one H200.", "HSE06 relaxations and searches for lower states under strain, in the DFT code (140 atoms): 160 s on one H100.", "DD-r²SCAN relaxation and search for lower states of the perfect supercell, in the DFT code (140 atoms): 31 s on one H200.", "DD-r²SCAN relaxation and search for lower states, in the DFT code (140 atoms): 36 s on one H100.", "r²SCAN relaxation and search for lower states of the perfect supercell, in the DFT code (140 atoms): 112 s on 8 vCPUs (AMD EPYC).", "r²SCAN relaxation and search for lower states, in the DFT code (140 atoms): 207 s on 8 vCPUs (AMD EPYC 9755)."]}